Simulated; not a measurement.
{"series": "Adsorption of OH on H-ended Si", "what_changes": "the face", "about": "These values are gathered from the members' own records, and the series may have further members that aren't given here. A pair of members is compared in the methods that have both. The methods disagree on it if two put it in opposite orders, each by more than any stated margin, and it's otherwise too close to tell if one is within that margin. Signs are counted likewise. A percentage is null where the mean size is within the margin. Agreement between methods doesn't show that they're right.", "quantities": [{"quantity": "adsorption energy, in eV", "methods_and_checks": ["Plane-wave PAW DFT, with one adsorbate in a periodic slab's cell. A learned potential proposed the poses, r²SCAN+rVV10 relaxed the best, and the other functionals took its lowest structure, which they relaxed again on metals and left as it was elsewhere, so another form may be lower in them. Each value is for the lowest structure found in which the adsorbate stays whole, counted from the clean slab and the free adsorbate, and is negative for binding. A member that reacted in every start, or in effect in its lowest structure, is missing. Reactions weren't searched for and no barrier was calculated, so a member with no remark on a lower product may be only metastable too. Members can also differ in their cell, as each one's coverage shows, and unlike surfaces in their slab's thickness and in how fully they're ended."], "members": [{"member": "Si(100)-(2×1), with one H on each dimer atom", "note": "0.8 per nm²; O bonded to the surface's Si at 1.67 Å, with 1 Si–Si bond of the slab opened; its class is unchecked against measurements", "r²SCAN+rVV10": -2.57, "rev-vdW-DF2": -2.64, "RPBE-D3": -2.42, "HSE06-D3": -2.49, "ωB97M-V": -2.54}, {"member": "Si(110), with one H on each top Si atom", "note": "0.8 per nm²; O bonded to the surface's Si at 1.67 Å, with 1 Si–Si bond of the slab opened; its class is unchecked against measurements", "r²SCAN+rVV10": -2.22, "rev-vdW-DF2": -2.34, "RPBE-D3": -2.14, "HSE06-D3": -2.12, "ωB97M-V": -2.17}, {"member": "Si(111), with one H on each top Si atom", "note": "0.9 per nm²; O bonded to the surface's Si at 1.66 Å, with 1 Si–Si bond of the slab opened; its class is unchecked against measurements", "r²SCAN+rVV10": -2.11, "rev-vdW-DF2": -2.23, "RPBE-D3": -2.01, "HSE06-D3": -2.03, "ωB97M-V": -2.03}], "agreement": {"margin": 0.05, "all methods": {"on_each_member's_sign": {"agree": 3, "disagree": 0}, "on_each_pair's_order": {"agree": 3, "disagree": 0}}, "rev-vdW-DF2 against r²SCAN+rVV10": {"on_each_member's_sign": {"agree": 3, "disagree": 0}, "on_each_pair's_order": {"agree": 3, "disagree": 0}, "mean_difference": -0.103, "mean_absolute_difference_as_percent_of_the_mean_size": 4.5, "mean_absolute_difference_in_changes_between_members_as_percent_of_their_mean_size": 10.9}, "RPBE-D3 against r²SCAN+rVV10": {"on_each_member's_sign": {"agree": 3, "disagree": 0}, "on_each_pair's_order": {"agree": 3, "disagree": 0}, "mean_difference": 0.11, "mean_absolute_difference_as_percent_of_the_mean_size": 4.8, "mean_absolute_difference_in_changes_between_members_as_percent_of_their_mean_size": 15.2}, "HSE06-D3 against r²SCAN+rVV10": {"on_each_member's_sign": {"agree": 3, "disagree": 0}, "on_each_pair's_order": {"agree": 3, "disagree": 0}, "mean_difference": 0.0867, "mean_absolute_difference_as_percent_of_the_mean_size": 3.8, "mean_absolute_difference_in_changes_between_members_as_percent_of_their_mean_size": 4.3}, "ωB97M-V against r²SCAN+rVV10": {"on_each_member's_sign": {"agree": 3, "disagree": 0}, "on_each_pair's_order": {"agree": 3, "disagree": 0}, "mean_difference": 0.0533, "mean_absolute_difference_as_percent_of_the_mean_size": 2.3, "mean_absolute_difference_in_changes_between_members_as_percent_of_their_mean_size": 10.9}}}]}